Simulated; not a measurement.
{"formula": "Y6Si5", "space_group": "Ibam", "property": "plasma frequency and Fermi velocity", "method": {"name": "r²SCAN", "program": "The DFT code and BoltzTraP2 26.3.1", "known_error": "In our tests on 28 metals, its plasma frequencies missed the measured ones by 13% in the median and were mostly too high, most of all in the magnets Fe and FeSn, at 1.7 and 2.6 times the measured."}, "notes": ["BoltzTraP2 interpolated the bands from 3480 irreducible k-points. The sums over the Fermi surface are at 300 K, without spin–orbit coupling. The plasma frequency is Drude's, unscreened. All electrons are taken to have one mean free path λ, which isn't calculated. Correlations that make electrons heavier are left out."], "structure": {"cell": {"a": 8.696, "b": 19.178, "c": 6.286}, "sites": [["Y", "8g", 0, 0.3022, 0.25], ["Y", "8j", 0.1154, 0.1367, 0], ["Y", "8j", 0.2273, 0.4458, 0], ["Si", "4a", 0, 0, 0.25], ["Si", "8j", 0.0942, 0.5807, 0], ["Si", "8j", 0.1935, 0.7978, 0]], "relaxed_in": "r²SCAN", "starting_structure": "a guess, made by putting other elements into a known structure and scaling its cell"}, "values": {"plasma_frequency_eV": 1.65, "rms_fermi_velocity_1e5_m_per_s": 2.24, "resistivity_times_mean_free_path_1e-16_ohm_m2": 46.6, "lowest_plasma_frequency_eV": 1.34, "highest_plasma_frequency_eV": 1.85, "resistivity_times_mean_free_path_along_best_axis_1e-16_ohm_m2": 42.5, "resistivity_times_mean_free_path_along_worst_axis_1e-16_ohm_m2": 55.8}, "ground_state": {"method": "r²SCAN", "program": "dft", "energy_above_hull_meV_per_atom": 116, "magnetic_order": "none"}, "notes_on_the_results": {"notes": ["The plasma frequency is 1.85 eV along c, 1.71 along a and 1.34 along b, with a root mean square of 1.65. On their own k-mesh, these sums have 0.49 states per eV and atom at the Fermi level.", "The resistivity times λ is 42.5 × 10⁻¹⁶ Ω m² along a, 43.7 along c and 55.8 along b, with a harmonic mean of 46.6."]}, "run_times": {"this_property": ["r²SCAN single point with band energies, 14 runs (22 atoms, 96 k-points): from 15 s (bands at 31 k-points) to 2.4 min (bands at 1,160 k-points) on 16 vCPUs (AMD EPYC), summing to 17 min.", "BoltzTraP2, band interpolation and Boltzmann transport, 5 runs (22 atoms, 8 bands): from 2 s (31 irreducible k-points) to 7 s (1,268 irreducible k-points) on 4 vCPUs (AMD EPYC), summing to 16 s.", "BoltzTraP2, band interpolation and Boltzmann transport (22 atoms, 8 bands, 3,480 irreducible k-points): 39 s on 32 vCPUs (Intel Xeon).", "Together these used 4.9 vCPU-hours."]}}